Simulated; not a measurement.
{"property": "segregation of a dopant, solute or vacancy to a planar fault", "host": "SiC", "host_structure": "4H", "fault": "triple Shockley stacking fault (5,3) on (0 0 0 1)", "guest": "N on a site of Si, at a charge of +1", "series": ["Guests on sites of Si at the triple Shockley stacking fault (5,3) on (0 0 0 1) in 4H-SiC"], "definition": "A segregation energy is that of the cell with the guest at a site, less that with it at the reference, 13.5 Å from the fault's middle. A negative one means that the fault binds the guest. The fault's numbers are Zhdanov's, counted towards the Si face. The cell has a uniform background of opposite charge, and no free carriers. The record is for this charge alone, which needn't be the stable one. The fault is polar: in r²SCAN an electron's potential energy steps by −0.251 eV across it, as the height rises towards the cation face. So a positive guest lies 0.251 eV higher anywhere above the fault, until free carriers screen the step. Its energies are shifted to count from the crystal on the other side, with the repeated cell's own field taken out. Every method takes r²SCAN's step, so they agree more than they otherwise would. The perfect crystal has two unlike sites, and the reference is the lower, which is cubic. Far from the fault the hexagonal one lies 0.064 eV higher in r²SCAN, and that much of such a site's energy isn't the fault's doing.", "method": "r²SCAN in VASP 6.6.1, with plane waves and PAW, in a fixed periodic cell of 288 sites, in which the faults lie 30 Å apart and the guest 10.7 Å from its images. The learned potential PET-MAD, which knows no charge, relaxed 24 starts, with the guest or its neighbours pushed off each site. r²SCAN relaxed every atom, from each ideal site, shaken and without symmetry. It took the PAW files C, Si and N, and our own optimiser moved the atoms. Any Bader charges are critic2's, on VASP's grid, and any moments are within the PAW spheres. The plane waves had a cutoff of 500 eV, with Gaussian smearing of 0.01 eV, and energies are taken to zero width. The k-mesh was 2×2×1, shifted off Γ. Each final structure was run with and without spin, unless it had closed shells and a gap of over 0.4 eV, and the lower state kept. HSE06 and PBEsol repeated the main sites as single points on r²SCAN's structures, at 500 and 500 eV. The structures were scaled by 1.001 for PBEsol, which brings the pure host to that functional's own volume. HSE06 began from r²SCAN's spin, at the one k-point (¼, ¼, ¼) and with a coarser grid for the orbitals, and its energies add r²SCAN's change from those to its own mesh and grid. There is no spin–orbit coupling, and no vibration or temperature. Neighbours are listed out to 2.30 Å, or to 1.22 times the nearest one's distance if that is more. The clean fault's and the perfect crystal's values are from smaller cells, with their own meshes and cutoffs. VASP's warning BRMIX is harmless where it comes from starting a charged cell with neutral atoms' densities.", "known_errors": "No segregation energy has been checked against a measurement. Wider or longer cells moved ten guests' energies by 0.003 eV (3%) on average, and at most by 0.019. A search with about three times the starts, and harder shakes, changed one of 32 cases drawn at random by over 0.01 eV: an interstitial H, by 0.08. None of those guests had a lone pair. Any checks and tests that are quoted were made in another program, our DFT code, on like cells. On 33 cases in semiconductors, the two programs' segregation energies differed on average by 0.005 eV (2%) in r²SCAN and 0.004 (2%) in HSE06, and at most by 0.04 of 1.5 eV.", "segregation_energy_on_the_site_nearest_the_fault's_middle_eV": {"r2SCAN": 0.184, "HSE06": 0.193, "PBEsol": 0.19}, "agreement": "The methods agree on the sign. They span 0.009, or 5% of their mean size.", "lowest_site_near_the_fault": {"height_ang": -3.46, "segregation_energy_eV": {"r2SCAN": 0.108, "HSE06": 0.115, "PBEsol": 0.114}}, "sites": [{"height_ang": -0.95, "segregation_energy_eV": {"r2SCAN": 0.184, "HSE06": 0.193, "PBEsol": 0.19}, "r2SCAN": {"without_the_guest": {"stacking": "cubic", "neighbours_ang": "4 C at 1.884"}, "neighbours_ang": "2 C at 1.684, 2 C at 1.689", "move_off_the_site_ang": 0.0, "bader_charge_e": -0.6, "gap_on_a_mesh_that_misses_the_band_edges_eV": 1.83}}, {"height_ang": 1.57, "segregation_energy_eV": {"r2SCAN": 0.244, "HSE06": 0.252, "PBEsol": 0.249}, "r2SCAN": {"without_the_guest": {"stacking": "hexagonal", "neighbours_ang": "3 C at 1.885, 1 C at 1.893"}, "neighbours_ang": "3 C at 1.682, 1 C at 1.714", "move_off_the_site_ang": 0.01, "bader_charge_e": -0.6, "gap_on_a_mesh_that_misses_the_band_edges_eV": 1.81}}, {"height_ang": -3.46, "segregation_energy_eV": {"r2SCAN": 0.108, "HSE06": 0.115, "PBEsol": 0.114}, "r2SCAN": {"without_the_guest": {"stacking": "cubic", "neighbours_ang": "3 C at 1.883, 1 C at 1.888"}, "neighbours_ang": "1 C at 1.681, 3 C at 1.688", "move_off_the_site_ang": 0.0, "bader_charge_e": -0.6, "gap_on_a_mesh_that_misses_the_band_edges_eV": 1.88}}, {"height_ang": 4.09, "segregation_energy_eV": {"r2SCAN": 0.174}, "r2SCAN": {"without_the_guest": {"stacking": "cubic", "neighbours_ang": "4 C at 1.884"}, "neighbours_ang": "4 C at 1.679", "move_off_the_site_ang": 0.0, "bader_charge_e": -0.6, "gap_on_a_mesh_that_misses_the_band_edges_eV": 1.76}}, {"height_ang": -13.53, "role": "the reference", "stands_at_eV": 0.0, "r2SCAN": {"without_the_guest": {"stacking": "cubic", "neighbours_ang": "4 C at 1.884"}, "neighbours_ang": "3 C at 1.679, 1 C at 1.683", "move_off_the_site_ang": 0.0, "bader_charge_e": -0.6, "gap_on_a_mesh_that_misses_the_band_edges_eV": 1.91}}, {"height_ang": 14.15, "segregation_energy_eV": {"r2SCAN": 0.315}, "r2SCAN": {"without_the_guest": {"stacking": "hexagonal", "neighbours_ang": "3 C at 1.885, 1 C at 1.892"}, "neighbours_ang": "3 C at 1.683, 1 C at 1.716", "move_off_the_site_ang": 0.01, "bader_charge_e": -0.6, "gap_on_a_mesh_that_misses_the_band_edges_eV": 1.92}}], "clean_fault_r2SCAN": {"energy_mJ_per_m2": -3.8, "expansion_along_the_normal_ang": -0.014, "volume_for_each_site_ang3": 10.31}, "perfect_crystal_r2SCAN": {"space_group": "P6_3mc (186)", "unstrained_cell_to_which_the_indices_refer": {"a_ang": 3.076, "b_ang": 3.076, "c_ang": 10.071, "alpha": 90.0, "beta": 90.0, "gamma": 120.0}, "bulk_modulus_at_fixed_shape_and_sites_GPa": 228, "unstrained_gap_on_its_own_denser_mesh_eV": 2.61}, "structures_r2SCAN": {"about": "The atoms are those nearest the guest, in Å from it, with z along the fault's normal.", "cell_ang": [[9.228, -5.328, 0.0], [0.0, 10.655, 0.0], [-1.538, -0.888, 30.199]], "at_a_height_of_-0.95_ang": ["N 0.000 0.000 0.000", "C 0.000 0.001 1.682", "C -1.377 -0.794 -0.564", "C 1.378 -0.795 -0.564", "C 0.000 1.593 -0.564", "Si 0.000 -1.780 2.467", "Si 1.542 0.891 2.466", "Si -1.495 -2.650 0.015", "Si -1.543 0.891 2.467", "Si 1.496 -2.650 0.016", "Si -3.043 0.031 0.016", "Si 1.548 2.621 0.015", "Si 3.043 0.032 0.016", "Si -1.548 2.621 0.016", "Si -1.497 -0.863 -2.508", "Si 0.000 1.730 -2.508", "Si 1.497 -0.864 -2.508"], "at_the_reference": ["N 0.000 0.000 0.000", "C 1.370 0.791 -0.562", "C -1.370 0.791 -0.562", "C 0.000 -1.582 -0.562", "C 0.000 0.000 1.683", "Si 1.493 2.651 0.017", "Si 3.042 -0.032 0.017", "Si -1.549 -2.619 0.017", "Si 1.548 -2.619 0.017", "Si -3.043 -0.031 0.017", "Si -1.494 2.651 0.017", "Si -0.001 1.781 2.469", "Si 1.542 -0.891 2.469", "Si -1.543 -0.891 2.469", "Si -1.502 0.867 -2.511", "Si 0.000 -1.734 -2.511", "Si 1.502 0.867 -2.511", "C 0.000 0.000 -3.174"]}, "run_times": ["r²SCAN relaxation of the perfect crystal, in VASP (8 atoms): 614 s on 16 vCPUs (AMD EPYC).", "r²SCAN relaxation of a fault, with single points of it and of the perfect crystal, in VASP, 2 runs (24 to 48 atoms): 585 to 2,014 s each on 32 vCPUs (AMD EPYC, Intel Xeon).", "a search of a guest's sites and forms on the learned potential PET-MAD (288 atoms): 185 s on 16 vCPUs (AMD EPYC).", "r²SCAN runs of the wide cell without a guest, in VASP, 2 runs (288 atoms): 1,032 to 6,563 s each on 32 vCPUs (AMD EPYC).", "r²SCAN relaxation and single point of a guest at one site, in VASP, 6 runs (288 atoms): 3,315 to 5,870 s each on 32 vCPUs (AMD EPYC).", "HSE06 single points on r²SCAN's structures, in VASP, 4 runs (288 atoms): 2,366 to 3,965 s each on 32 vCPUs (AMD EPYC).", "PBEsol search for the perfect crystal's volume, in VASP (8 atoms): 41 s on 16 vCPUs (AMD EPYC).", "PBEsol single points on r²SCAN's structures, in VASP, 4 runs (288 atoms): 505 to 684 s each on 32 vCPUs (AMD EPYC)."]}